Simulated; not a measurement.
{"formula": "CaIr2ZnSi", "space_group": "P4/nmm", "property": "Bader charges", "method": {"name": "r²SCAN, with Bader's analysis of the density", "program": "our DFT code", "known_error": "In our tests on over 100 crystals, our DFT code's and VASP's mean charges of an element differed by 0.01 e in the median, and by about 0.3 e at most, in perchlorates, where our DFT code's match a calculation with all the electrons."}, "notes": ["Sites are numbered by element in the order of the structure's list, and are given only where an element's atoms differ by 0.05 e or more.", "A Bader charge is not an oxidation state: in a salt it's usually smaller, and in an alloy it also counts how the atoms share the space.", "Our own script averages the atoms' charges, and gives any maximum of the density on a bond between two like atoms of a non-metal or metalloid to those atoms.", "Electrons between the atoms, as in an electride, count as an atom's unless the density has a maximum there.", "The values leave out spin–orbit coupling."], "structure": {"origin_choice": 2, "cell": {"a": 4.101, "c": 10.149}, "sites": [["Ca", "2c", 0.25, 0.25, 0.2533], ["Ir", "2a", 0.75, 0.25, 0], ["Ir", "2c", 0.25, 0.25, 0.6498], ["Zn", "2b", 0.75, 0.25, 0.5], ["Si", "2c", 0.25, 0.25, 0.878]], "relaxed_in": "r²SCAN", "starting_structure": "a guess, made by putting other elements into another crystal's structure, and relaxing or resizing it with learned potentials"}, "values": {"mean_charges_e": {"Ca": 1.44, "Ir": -1.6, "Zn": 0.27, "Si": 1.49}, "charges_of_unlike_sites_e": {"Ir1": -1.54, "Ir2": -1.66}, "mean_basin_volumes_Å3": {"Ca": 12.6, "Ir": 24.8, "Zn": 13.8, "Si": 9.4}}, "ground_state": {"method": "r²SCAN", "program": "our DFT code", "energy_above_hull_meV_per_atom": 0, "magnetic_order": "none"}, "run_times": {"this_property": ["Our DFT code, r²SCAN single point with Bader charges (10 atoms, 576 k-points): 52 s on 4 vCPUs (AMD EPYC)."]}}